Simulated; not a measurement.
{"title": "Ordered monolayers of R–SH (R = phenyl) on bare NiAl(110)", "method": "Plane-wave PAW DFT in VASP 6.6.1, at 0 K with no vibrations. rev-vdW-DF2 relaxed the structures, and r²SCAN+rVV10, optB88-vdW and BEEF-vdW are single points on those. The three vdW-DFs use VASP's recommended PAW datasets at 500 eV, and r²SCAN+rVV10 harder ones at 600 eV. The single points have real-space projectors, a dipole correction and on a metal a finer mesh of k-points than the relaxations. Smearing is Gaussian, of 0.15 eV on a metal and otherwise 0.03, and energies are extrapolated to none. At each density, rigid molecules with extended chains were packed from random starts, the learned potential PET-MAD-S with D3 relaxed and varied the best of those, and DFT relaxed the lowest few. The free molecule is the lowest of up to four conformers, with its chain extended. A further search started with a ring lying flat on the face, and kept only layers whose every molecule is bound to it.", "known_errors": "This kind of calculation missed our marks against measured monolayers, each of which was compared at its measured density, or else at the one with the lowest energy per molecule. For 33 layers the change of work function was off by 0.5 to 0.6 eV (69 to 87%, by the functional), mostly too negative, which is about as poor as guessing one value. Only 8 of those were measured from a clean face, and there rev-vdW-DF2 was off by 0.4 eV (56%). The tilts of 22 were off by 23° (109%), mostly too large. The thicknesses of 13 were off by 18%, and the densities of 18 by 19%, both mostly too small. The energies are unchecked. A second, harder search of 55 random layers found a packing over 0.1 eV lower for 3 of them, by up to 0.3 eV (16%). It moved their changes of work function, which depend strongly on the packing, by about 0.14 eV (12%) on average, and by up to 1.6 eV. Finer k-points moved 16 layers' energies by at most 0.02 eV (0.3% on average). The layer is a perfect crystal with at most three molecules in its cell, on a flat face. So small a cell can space the heads unevenly, which overstates a layer's crowding. A real layer has disordered chains, domains and pinholes, and may rebuild the face, as thiolates do on Cu, Ag and Au by binding adatoms. The search started from the stated form of the head, with acidic protons free to move, so another form may be lower. No barrier to forming the layer, or to its falling apart, was calculated. The energies leave out the entropy that a gas loses on binding, and any solvent, so they don't by themselves say which density forms. ", "face": {"name": "bare NiAl(110)", "made": "The slab was cut from the bulk crystal, with 4 atomic layers. The lowest 2 are held at the bulk's places. It keeps the lattice constants of r²SCAN+rVV10, and was relaxed again in each layer's own cell."}, "molecule": {"formula": "C₆H₆S", "smiles": "Sc1ccccc1", "R": "phenyl"}, "equation": "R–SH → RS* + ½ H₂", "notation": "* marks what is on the face, and a negative energy is downhill from the clean face and the gas. A tilt is from the face's normal, and the thickness runs from the clean face's highest atom to each molecule's highest, both other than H, and is averaged over the cell's molecules. The change of work function is that of the vacuum level over the face, against that under the slab.", "layers": [{"molecules_per_nm²": 4.33, "area_per_molecule_Å²": 23.1, "molecules_in_the_cell": 2, "k_points": "7×5", "energy_of_the_equation_per_molecule_eV": {"rev-vdW-DF2": -1.41, "r²SCAN+rVV10": -1.56, "optB88-vdW": -1.46, "BEEF-vdW": -1.02}, "energy_per_area_in_rev-vdW-DF2_eV_per_nm²": -6.1, "change_of_work_function_eV": {"rev-vdW-DF2": -1.55, "r²SCAN+rVV10": -1.71, "optB88-vdW": -1.52, "BEEF-vdW": -1.46}, "work_function_of_the_clean_slab_eV": {"rev-vdW-DF2": 4.92, "r²SCAN+rVV10": 4.86, "optB88-vdW": 4.88, "BEEF-vdW": 4.89}, "tilt_of_each_tail_degrees": [24, 24], "thickness_Å": 5.7, "each_molecule's_bonds_to_the_face_Å": ["S–Ni 2.26, S–Ni 2.26, S–Al 2.47", "S–Ni 2.26, S–Ni 2.26, S–Al 2.47"], "packings_relaxed_with_the_potential": 73, "DFT's_other_packings_above_it_eV_per_molecule": [0.07, 0.1]}, {"molecules_per_nm²": 3.46, "area_per_molecule_Å²": 28.9, "molecules_in_the_cell": 2, "k_points": "4×8", "energy_of_the_equation_per_molecule_eV": {"rev-vdW-DF2": -1.43, "r²SCAN+rVV10": -1.54, "optB88-vdW": -1.47, "BEEF-vdW": -1.02}, "energy_per_area_in_rev-vdW-DF2_eV_per_nm²": -5.0, "change_of_work_function_eV": {"rev-vdW-DF2": -1.15, "r²SCAN+rVV10": -1.28, "optB88-vdW": -1.11, "BEEF-vdW": -1.06}, "work_function_of_the_clean_slab_eV": {"rev-vdW-DF2": 4.91, "r²SCAN+rVV10": 4.88, "optB88-vdW": 4.89, "BEEF-vdW": 4.91}, "tilt_of_each_tail_degrees": [45, 40], "thickness_Å": 4.9, "each_molecule's_bonds_to_the_face_Å": ["S–Ni 2.25, S–Ni 2.34, S–Al 2.54", "S–Ni 2.25, S–Ni 2.26, S–Al 2.64"], "packings_relaxed_with_the_potential": 64, "DFT's_other_packings_above_it_eV_per_molecule": [0.0, 0.06]}], "between_the_densities": {"molecules_per_nm²_with_the_lowest_energy_per_molecule": {"rev-vdW-DF2": 3.46, "r²SCAN+rVV10": 4.33, "optB88-vdW": 3.46, "BEEF-vdW": 3.46}, "one_density_is_within_0.05_eV_of_the_lowest_in_every_method": true, "energy_of_each_added_molecule_eV": {"from 3.46 to 4.33 per nm²": {"rev-vdW-DF2": -1.3, "r²SCAN+rVV10": -1.6, "optB88-vdW": -1.4, "BEEF-vdW": -1.0}}, "note": "An added molecule's energy is a small difference between two layers, which magnifies their errors several times."}, "structure_of_one_layer": {"molecules_per_nm²": 4.33, "cell_Å": [[5.715, 0.0, 0.0], [0.0, 8.082, 0.0], [0.0, 0.0, 30.0]], "atoms_Å": ["Ni 2.86 6.06 1.00 held", "Al 4.29 0.00 1.00 held", "Ni 2.86 0.00 3.02 held", "Al 4.29 2.02 3.02 held", "Ni 2.84 1.98 5.06", "Al 4.29 4.00 5.05", "Ni 2.93 4.01 7.08", "Al 4.29 6.00 7.14", "Ni 2.86 2.02 1.00 held", "Al 4.29 4.04 1.00 held", "Ni 2.86 4.04 3.02 held", "Al 4.29 6.06 3.02 held", "Ni 2.88 6.02 5.06", "Al 4.29 -0.04 5.07", "Ni 2.78 -0.03 7.08", "Al 4.28 1.99 7.04", "Ni 0.00 6.06 1.00 held", "Al 1.43 0.00 1.00 held", "Ni 0.00 0.00 3.02 held", "Al 1.43 2.02 3.02 held", "Ni 0.02 1.98 5.06", "Al 1.43 4.00 5.07", "Ni -0.07 4.00 7.09", "Al 1.43 6.04 7.04", "Ni 0.00 2.02 1.00 held", "Al 1.43 4.04 1.00 held", "Ni 0.00 4.04 3.02 held", "Al 1.43 6.06 3.02 held", "Ni -0.02 6.02 5.06", "Al 1.43 -0.05 5.05", "Ni 0.07 -0.04 7.09", "Al 1.43 1.95 7.14", "S 1.44 3.81 8.77", "C 1.47 2.93 10.34", "C 0.37 2.18 10.76", "C 0.38 1.60 12.03", "C 1.47 1.79 12.88", "C 2.57 2.55 12.45", "C 2.57 3.12 11.18", "H -0.49 2.05 10.10", "H -0.47 0.99 12.35", "H 1.48 1.34 13.88", "H 3.42 2.70 13.11", "H 3.42 3.73 10.84", "S 4.28 7.85 8.77", "C 4.25 6.97 10.34", "C 5.35 6.22 10.76", "C 5.35 5.64 12.03", "C 4.26 5.83 12.88", "C 3.16 6.58 12.45", "C 3.15 7.16 11.18", "H 6.22 6.09 10.09", "H 6.20 5.03 12.34", "H 4.26 5.38 13.88", "H 2.30 6.74 13.12", "H 2.30 7.76 10.85"]}, "run_times": ["rev-vdW-DF2 relaxation of a molecule in VASP, with the learned potential PET-MAD-S choosing the steps (13 atoms): 258 s on 32 vCPUs (AMD EPYC).", "single points of a molecule in VASP, in rev-vdW-DF2, optB88-vdW, BEEF-vdW (13 atoms): 193 s on 32 vCPUs (AMD EPYC).", "single points of a molecule in VASP, in r²SCAN+rVV10 (13 atoms): 223 s on 32 vCPUs (AMD EPYC).", "rev-vdW-DF2 relaxation of a molecule in VASP, with the learned potential PET-MAD-S choosing the steps (2 atoms): 160 s on 8 vCPUs (AMD EPYC).", "single points of a molecule in VASP, in rev-vdW-DF2, optB88-vdW, BEEF-vdW (2 atoms): 206 s on 8 vCPUs (AMD EPYC).", "single points of a molecule in VASP, in r²SCAN+rVV10 (2 atoms): 183 s on 8 vCPUs (AMD EPYC).", "search over packings with the learned potential PET-MAD-S and D3, 4 runs (56 to 64 atoms): 157 to 470 s each on 32 vCPUs (AMD EPYC, Intel Xeon).", "rev-vdW-DF2 relaxation in VASP, with the learned potential PET-MAD-S choosing the steps, 6 runs (56 to 64 atoms): 632 to 2,486 s each on 32 vCPUs (AMD EPYC, Intel Xeon).", "rev-vdW-DF2 relaxation in VASP, with the learned potential PET-MAD-S choosing the steps, 7 runs (32 to 40 atoms): 801 to 1,128 s each on 16 vCPUs (AMD EPYC, Intel Xeon).", "single points in VASP, in rev-vdW-DF2, optB88-vdW, BEEF-vdW, 5 runs (56 to 64 atoms): 1,472 to 2,336 s each on 32 vCPUs (AMD EPYC, Intel Xeon).", "single points in VASP, in rev-vdW-DF2, optB88-vdW, BEEF-vdW, 5 runs (32 to 40 atoms): 1,207 to 2,583 s each on 16 vCPUs (AMD EPYC, Intel Xeon).", "single points in VASP, in r²SCAN+rVV10, 4 runs (32 to 64 atoms): 4,604 to 6,427 s each on 32 vCPUs (AMD EPYC, Intel Xeon).", "single points in VASP, in rev-vdW-DF2, with spin, 2 runs (56 to 64 atoms): 413 s each on 32 vCPUs (AMD EPYC, Intel Xeon)."]}